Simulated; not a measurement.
{"formula": "MnSbTe", "space_group": "P2_1/c", "property": "band gap", "method": {"name": "HSE06, without phonons or spin–orbit coupling", "program": "dft", "known_error": "In our tests HSE06 and r²SCAN disagreed on which magnets are half-metals, as on Co₂MnSi and Co₂FeSi, and we have no test of one spin's gap against measurement."}, "notes": ["HSE06 exaggerates a metal's splitting of the spins, and can make a half-metal of one that really has no such gap, or no moments.", "The calculation keeps the crystal's symmetry, so it could miss a gap that needs orbitals or charges to order, or atoms to pair.", "The remaining notes are on the crystal's structure and ground state.", "r²SCAN+rVV10 can give a metal moments that are too large, or that the real one lacks, and can choose the wrong order.", "r²SCAN's large moments on Mn made several metals' volumes over 5% too large in our tests."], "structure": {"cell": {"a": 6.966, "b": 6.876, "c": 6.943, "beta": 106.64}, "sites": [["Mn", "4e", 0.2452, 0.0004, 0.2461], ["Sb", "4e", 0.359, 0.6323, 0.1435], ["Te", "4e", 0.1557, 0.12, 0.8427]], "relaxed_in": "r²SCAN+rVV10", "starting_structure": "a guess, made by putting other elements into another crystal's structure, and relaxing or resizing it with learned potentials"}, "values": {"band_gap_eV": 0.0, "gap_of_one_spin_eV": 0.87}, "ground_state": {"method": "r²SCAN+rVV10", "program": "dft", "energy_above_hull_meV_per_atom": 122, "band_gap_eV": 0.0, "band_gap_with_spin_orbit_eV": 0.0, "magnetic_order": "ferromagnetic"}, "notes_on_the_results": {"notes": ["It is a half-metal in HSE06: the minority spin has a gap of 0.87 eV, with the Fermi level about 0.4 eV above the gap's lower edge.", "In r²SCAN+rVV10 it isn't a half-metal."]}, "run_times": {"this_property": ["HSE06 single point with band energies (12 atoms, 48 k-points, bands at 12 k-points, spin-polarised): 79 s on 16 vCPUs (AMD EPYC).", "HSE06 single point with band energies (12 atoms, 48 k-points, bands at 12 k-points, spin-polarised): 81 s on 32 vCPUs (Intel Xeon).", "PBEsol+U single point, 2 runs (12 atoms, 12 k-points, spin-polarised): 9 s each on 4 vCPUs (AMD EPYC).", "PBEsol+U search for the lowest filling of the orbitals (12 atoms, 12 k-points, spin-polarised, light settings): 9 s on 4 vCPUs (AMD EPYC).", "Together these used 66 vCPU-minutes."]}}